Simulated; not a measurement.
{"series": "Wet etching by water, helped by H₃PO₄, with 3 further water molecules: SiR with three bridges to the cage Si₄(NH)₆", "what_changes": "the group R on the centre", "about": "These values are gathered from the members' own records, and the series may have further members that aren't given here. A pair of members is compared in the methods that have both. The methods disagree on it if two put it in opposite orders, each by more than any stated margin, and it's otherwise too close to tell if one is within that margin. Signs are counted likewise. A percentage is null where the mean size is within the margin. Agreement between methods doesn't show that they're right.", "quantities": [{"quantity": "the free-energy barrier at 25 °C, in kJ/mol, as the largest rise from the separate reactants, their complex or an intermediate", "methods_and_checks": ["Each cluster is a free molecule, whose name gives the bond that breaks after a dash, or as atoms 1 and 2 of its SMILES, and one step's rate isn't a film's etch rate. The functionals' values are def2-TZVPD single points by PySCF 2.15.1, in SMD water unless another continuum is named, on B3LYP-D4's structures, which a learned potential proposed, and with B3LYP-D4's vibrations. Any CCSD(T) is Psi4 1.11's DLPNO, with MP2's correction to the basis limit and ωB97M-V's solvation. The separate reactants are the cluster alone, and the etchant with its waters, each at 1 mol/L but for water, which is pure. Every method's barrier is along the path whose top is the lowest found by ωB97M-V, though it may start from a minimum beside that path, and every method's highest free energy is on that same path, which needn't be the lowest by the other methods. These calculations missed their check against measurements. ωB97M-V's barriers are 13 kJ/mol (17%) off on average for molecules in water, and order 49 of 53 clearly different pairs rightly, but its differences are about as far off as the measured ones are large. Against films' etch rates it's 27 kJ/mol (30%) off for Si, Ge and their compounds, and 44 (54%) too low for metals' oxides. It orders only 24 of 35 clear pairs of films rightly, and wrongly makes nitride faster than silica in dilute HF, and Ge slower than Si in H₂O₂.", "Water's own path also runs in such a bath, so a barrier above water's doesn't mean that this etchant slows the step."], "members": [{"member": "Si(NH₂)–NH at a corner of the cage Si₄(NH)₆, whose other corners bear H", "note": "Associative. Its record lists a doubt.", "ωB97M-V": 15.0, "PBE0-D3(BJ)": 20.2, "r²SCAN-D4": 16.0, "LC-ωPBE-D3(BJ)": 15.2, "ωB97M-V in C-PCM": 24.7}, {"member": "SiF–NH at a corner of the cage Si₄(NH)₆, whose other corners bear H", "note": "Associative. Its record lists a doubt.", "ωB97M-V": 23.0, "PBE0-D3(BJ)": 17.0, "r²SCAN-D4": 21.8, "LC-ωPBE-D3(BJ)": 13.5, "ωB97M-V in C-PCM": 33.7}, {"member": "SiH–NH at a corner of the cage Si₄(NH)₆, whose other corners bear H", "note": "Associative. Its record lists a doubt.", "ωB97M-V": 12.6, "PBE0-D3(BJ)": 15.5, "r²SCAN-D4": 10.9, "LC-ωPBE-D3(BJ)": 15.2, "ωB97M-V in C-PCM": 19.0}], "agreement": {"margin": 4.0, "all methods": {"on_each_member's_sign": {"agree": 3, "disagree": 0}, "on_each_pair's_order": {"agree": 0, "disagree": 0, "too_close_to_tell": 3}}, "PBE0-D3(BJ) against ωB97M-V": {"on_each_member's_sign": {"agree": 3, "disagree": 0}, "on_each_pair's_order": {"agree": 0, "disagree": 0, "too_close_to_tell": 3}, "mean_difference": 0.7, "mean_absolute_difference_as_percent_of_the_mean_size": 27.9, "mean_absolute_difference_in_changes_between_members_as_percent_of_their_mean_size": 107.7}, "r²SCAN-D4 against ωB97M-V": {"on_each_member's_sign": {"agree": 3, "disagree": 0}, "on_each_pair's_order": {"agree": 2, "disagree": 0, "too_close_to_tell": 1}, "mean_difference": -0.633, "mean_absolute_difference_as_percent_of_the_mean_size": 7.7, "mean_absolute_difference_in_changes_between_members_as_percent_of_their_mean_size": 26.0}, "LC-ωPBE-D3(BJ) against ωB97M-V": {"on_each_member's_sign": {"agree": 3, "disagree": 0}, "on_each_pair's_order": {"agree": 0, "disagree": 0, "too_close_to_tell": 3}, "mean_difference": -2.23, "mean_absolute_difference_as_percent_of_the_mean_size": 24.3, "mean_absolute_difference_in_changes_between_members_as_percent_of_their_mean_size": 116.3}, "ωB97M-V in C-PCM against ωB97M-V": {"on_each_member's_sign": {"agree": 3, "disagree": 0}, "on_each_pair's_order": {"agree": 2, "disagree": 0, "too_close_to_tell": 1}, "mean_difference": 8.93, "mean_absolute_difference_as_percent_of_the_mean_size": 53.0, "mean_absolute_difference_in_changes_between_members_as_percent_of_their_mean_size": 41.3}}}, {"quantity": "the path's highest free energy above the separate reactants at 25 °C, in kJ/mol", "methods_and_checks": ["Each cluster is a free molecule, whose name gives the bond that breaks after a dash, or as atoms 1 and 2 of its SMILES, and one step's rate isn't a film's etch rate. The functionals' values are def2-TZVPD single points by PySCF 2.15.1, in SMD water unless another continuum is named, on B3LYP-D4's structures, which a learned potential proposed, and with B3LYP-D4's vibrations. Any CCSD(T) is Psi4 1.11's DLPNO, with MP2's correction to the basis limit and ωB97M-V's solvation. The separate reactants are the cluster alone, and the etchant with its waters, each at 1 mol/L but for water, which is pure. Every method's barrier is along the path whose top is the lowest found by ωB97M-V, though it may start from a minimum beside that path, and every method's highest free energy is on that same path, which needn't be the lowest by the other methods. These calculations missed their check against measurements. ωB97M-V's barriers are 13 kJ/mol (17%) off on average for molecules in water, and order 49 of 53 clearly different pairs rightly, but its differences are about as far off as the measured ones are large. Against films' etch rates it's 27 kJ/mol (30%) off for Si, Ge and their compounds, and 44 (54%) too low for metals' oxides. It orders only 24 of 35 clear pairs of films rightly, and wrongly makes nitride faster than silica in dilute HF, and Ge slower than Si in H₂O₂.", "Water's own path also runs in such a bath, so a barrier above water's doesn't mean that this etchant slows the step."], "members": [{"member": "Si(NH₂)–NH at a corner of the cage Si₄(NH)₆, whose other corners bear H", "ωB97M-V": 10.9, "PBE0-D3(BJ)": 1.6, "r²SCAN-D4": 6.5, "LC-ωPBE-D3(BJ)": -0.6, "ωB97M-V in C-PCM": 24.7}, {"member": "SiF–NH at a corner of the cage Si₄(NH)₆, whose other corners bear H", "ωB97M-V": 23.0, "PBE0-D3(BJ)": 17.0, "r²SCAN-D4": 21.8, "LC-ωPBE-D3(BJ)": 13.5, "ωB97M-V in C-PCM": 33.7}, {"member": "SiH–NH at a corner of the cage Si₄(NH)₆, whose other corners bear H", "ωB97M-V": 8.6, "PBE0-D3(BJ)": 0.6, "r²SCAN-D4": 3.9, "LC-ωPBE-D3(BJ)": -0.3, "ωB97M-V in C-PCM": 19.0}], "agreement": {"margin": 4.0, "all methods": {"on_each_member's_sign": {"agree": 1, "disagree": 0, "too_close_to_tell": 2}, "on_each_pair's_order": {"agree": 2, "disagree": 0, "too_close_to_tell": 1}}, "PBE0-D3(BJ) against ωB97M-V": {"on_each_member's_sign": {"agree": 1, "disagree": 0, "too_close_to_tell": 2}, "on_each_pair's_order": {"agree": 2, "disagree": 0, "too_close_to_tell": 1}, "mean_difference": -7.77, "mean_absolute_difference_as_percent_of_the_mean_size": 54.8, "mean_absolute_difference_in_changes_between_members_as_percent_of_their_mean_size": 22.9}, "r²SCAN-D4 against ωB97M-V": {"on_each_member's_sign": {"agree": 2, "disagree": 0, "too_close_to_tell": 1}, "on_each_pair's_order": {"agree": 2, "disagree": 0, "too_close_to_tell": 1}, "mean_difference": -3.43, "mean_absolute_difference_as_percent_of_the_mean_size": 24.2, "mean_absolute_difference_in_changes_between_members_as_percent_of_their_mean_size": 24.3}, "LC-ωPBE-D3(BJ) against ωB97M-V": {"on_each_member's_sign": {"agree": 1, "disagree": 0, "too_close_to_tell": 2}, "on_each_pair's_order": {"agree": 2, "disagree": 0, "too_close_to_tell": 1}, "mean_difference": -9.97, "mean_absolute_difference_as_percent_of_the_mean_size": 70.4, "mean_absolute_difference_in_changes_between_members_as_percent_of_their_mean_size": 18.1}, "ωB97M-V in C-PCM against ωB97M-V": {"on_each_member's_sign": {"agree": 3, "disagree": 0}, "on_each_pair's_order": {"agree": 2, "disagree": 0, "too_close_to_tell": 1}, "mean_difference": 11.6, "mean_absolute_difference_as_percent_of_the_mean_size": 82.1, "mean_absolute_difference_in_changes_between_members_as_percent_of_their_mean_size": 23.6}}}]}